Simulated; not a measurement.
{"material": "P2₁2₁2₁ As₂O₅(100) on I4/mmm OsAl₂(110)", "family": "junctions of semiconductors and insulators", "design": {"substrate": "OsAl2", "film": "As2O5", "fit": 1}, "method": "One abrupt interface between two stoichiometric slabs in vacuum, at 0 K, with the film strained to the substrate. Indices are on the axes of each space group's standard setting. Each crystal was relaxed beforehand in r²SCAN+rVV10 in VASP. The learned potential PET-MAD ranked its faces and endings, and with D3 chose the arrangement, and but for magnetic metals and some other magnets set the film's thinning and inner displacements and each slab's far face, which DFT holds as they are. r²SCAN+rVV10 in our DFT code (PAW, 480 eV, dipole correction) relaxed up to 6 Å on each side of the interface, and the same atoms of each slab alone, for up to three pairs of endings. The values are those of the pair with the highest work of separation less the cost of its two cuts, which is the potential's less what the bare slabs gain in DFT. Band edges are those of the unstrained bulk crystals in HSE06, plus any spin–orbit shift from r²SCAN in VASP, lined up by the atoms' potentials in each slab's middle, and followed to the interface along any field there.", "check_against_measurements": {"summary": "The valence offsets were compared with published measurements on 103 pairs, whatever face was measured, and the conduction offsets on 40, many of them derived from measured gaps. They were 0.91 and 0.93 eV off (root mean square). Half of the valence offsets were within 0.38 eV, but 19 missed by over 1 eV, and the worst by 3.9 eV. Sorted afterwards, those with a face that is said to be made neutral by a partly filled plane, or with a warning of a field, did no better than predicting no change, and those with a gap of over 6 eV were about 1.2 eV off. The work and the dipole are unchecked. About a fifth of the library was added after this comparison: most of its magnets, ordered alloys and semimetals, every crystal of over 24 atoms, and those with Pr, Nd or a noble gas.", "properties": {"valence offset": {"bar": "missed, with a mean error in a change of 0.92 eV, against a bar of 0.35 and 1.76 for predicting no change", "least_change_taken_as_resolved": "0.95 eV"}, "conduction offset": {"bar": "missed, with a mean error in a change of 0.70 eV, against a bar of 0.35 and 1.42 for predicting no change", "least_change_taken_as_resolved": "0.95 eV"}}}, "known_limit": "Our DFT code often warns that a k-mesh, which is shifted off Γ, lacks the crystal's symmetry. For 107 bulk crystals with that warning, the HSE06 gaps were within 0.1 eV of VASP's. Its effect on the slabs is untested.", "warnings": ["Only those faces of As₂O₅ that have small cells were tried, so it may have one of lower energy.", "Nothing tests how far the two crystals would react in time, or whether this interface could be grown. Other faces, endings or oxygen contents can give very different values."], "caution": "Some of these results are doubtful; see the notes after them.", "substrate": {"formula": "OsAl2", "space_group": "I4/mmm", "lattice_lengths_A": [3.149, 3.149, 8.285], "face": "(110)", "cells_in_the_ending": 1, "outer_planes_before_relaxing": "OsAl₂, OsAl₂ at 2.2 Å", "on_the_relaxed_bare_face": "each element's outermost atom lies at a depth of 0.0 Å for Al and 0.1 Å for Os", "hse06_gap_eV": 1.03, "r2scan_rvv10_gap_without_spin_orbit_coupling_eV": 0.5, "spin_orbit_coupling_included": true, "bare_ionisation_energy_eV": 4.84, "bare_electron_affinity_eV": 3.8}, "film": {"formula": "As2O5", "space_group": "P2_12_12_1", "lattice_lengths_A": [4.635, 8.477, 8.655], "face": "(100)", "cells_in_the_ending": 1, "outer_planes_before_relaxing": "O, O₂ at 0.8 Å, As₂O at 1.2 Å, O at 1.4 Å (the cut goes through a plane of As₂O₃, and leaves it partly filled, with As₂O₂)", "on_the_relaxed_bare_face": "each element's outermost atom lies at a depth of 0.0 Å for O and 1.2 Å for As", "note": "The lattice lengths are the unstrained crystal's, and the bare levels the strained film's.", "hse06_gap_eV": 3.79, "r2scan_rvv10_gap_without_spin_orbit_coupling_eV": 2.52, "spin_orbit_coupling_included": true, "bare_ionisation_energy_eV": 9.82, "bare_electron_affinity_eV": 6.03}, "fit": "1 cell of As₂O₅(100) on 4 of OsAl₂(110), with [010] along [001], in 73.8 Å² and 232 atoms; the film is strained by +2.9% and −2.3% in the plane and +0.1% along its normal", "values": {"valence_offset_eV": -3.66, "conduction_offset_eV": -0.91, "work_of_separation_J_per_m2": 2.65, "shortest_distance_across_A": 1.76, "interface_dipole_eV": 1.32, "alignment": "staggered (type II), with the lower conduction edge in As₂O₅ and the higher valence edge in OsAl₂"}, "standard_errors": {"valence_offset_eV": 0.2, "conduction_offset_eV": 0.2, "interface_dipole_eV": 0.2}, "definitions": {"valence_offset_eV": "The film's valence edge less the substrate's.", "conduction_offset_eV": "The film's conduction edge less the substrate's.", "work_of_separation_J_per_m2": "The energy to part the interface into two relaxed slabs, with the film still strained.", "shortest_distance_across_A": "The shortest distance between an atom of the substrate and one of the film.", "interface_dipole_eV": "How far joining raises the film's levels against the substrate's, from where a common vacuum level puts them.", "standard_errors": "Rough allowances for tied endings, a field in a slab, charge in r²SCAN's bands or a semimetal's gap on the k-mesh. They aren't statistical, and leave out the method's own error."}, "search": ["the learned potential PET-MAD, with D3's dispersion, relaxed 30 placings of 3 pairs of endings, and has a work of separation of 2.42 J/m² for this one", "OsAl₂ ends, before relaxing and in one cell of its face, in OsAl₂, OsAl₂ at 2.2 Å", "As₂O₅ ends, before relaxing and in one cell of its face, in O, O₂ at 0.8 Å, As₂O at 1.2 Å, O at 1.4 Å (the cut goes through a plane of As₂O₃, and leaves it partly filled, with As₂O₂)", "As₂O₅ is chiral, and the search may have laid it in either hand"], "other_endings": ["in the same DFT with As₂O₅ ending in AsO, AsO₂ at 1.2 Å, O at 1.4 Å, O at 1.8 Å (the cut goes through a plane of As₂O₃, and leaves it partly filled, with AsO), which ranks 0.95 J/m² behind: valence offset −2.87 eV, conduction offset −0.11 eV, dipole +1.37 eV and work of separation 1.57 J/m², with a bare ionisation energy of 9.07 eV for As₂O₅ and O–Al nearest across (its joined cell's furthest atom, of Al, moved 1.18 Å; less sure, for a field in a slab, next to no gap in the joined cell, states deep in a bare slab's gap and a slab that may have changed form)", "in the same DFT with As₂O₅ ending in AsO, O₂ at 0.9 Å, AsO₂ at 1.3 Å, AsO₂ at 2.2 Å (the cut goes through a plane of As₂O₃, and leaves it partly filled, with AsO), which ranks 1.13 J/m² behind: valence offset −3.37 eV, conduction offset −0.61 eV, dipole +0.72 eV and work of separation 1.56 J/m², with a bare ionisation energy of 8.93 eV for As₂O₅ and O–Al nearest across (its joined cell's furthest atom, of As, moved 2.23 Å; less sure, for a field in a slab, charge in r²SCAN's own bands, states deep in a bare slab's gap, a rearranged joined cell, the start of a reaction or of mixing and a slab that may have changed form)"], "bonding": "shortest distance across 1.76 Å (O–Al, the film's atom first); contacts within 1.17 times their covalent radii and 0.7 Å of both atoms' shortest: O–Al 8.1 per nm² at 1.76–2.04 Å, O–Os 4.1 per nm² at 2.07–2.31 Å, As–Os 1.4 per nm² at 2.33 Å", "structure": {"cell_A": [[0.0, 8.285, 0.0], [-8.907, 0.0, 0.0], [0.0, 0.0, 56.0]], "symbols": "Os Al Al Os Al Al Os Al Al Os Al Al Os Al Al Os Al Al Os Al Al Os Al Al Os Al Al Os Al Al Os Al Al Os Al Al Os Al Al Os Al Al Os Al Al Os Al Al Os Al Al Os Al Al Os Al Al Os Al Al Os Al Al Os Al Al Os Al Al Os Al Al Os Al Al Os Al Al Os Al Al Os Al Al Os Al Al Os Al Al Os Al Al Os Al Al Os Al Al Os Al Al Os Al Al Os Al Al Os Al Al Os Al Al Os Al Al Os Al Al O O O As As O O O O As As O O O O O O As As O O O O As As O O O O O O As As O O O O As As O O O O O O As As O O O O As As O O O O O O As As O O O O As As O O O O O O As As O O O O As As O O O O O O As As O O O O As As O O O O O O As As O O O O As As O O O", "substrate_atoms": 120, "positions_from_the_learned_potential_A": [[-2.23, 8.28, 7.61], [-2.23, 2.81, 7.42], [-4.46, 1.34, 7.43], [-4.45, 0.0, 9.81], [-4.45, 2.82, 9.73], [-2.23, 1.33, 9.73], [-2.23, 0.0, 12.0], [-2.23, 2.81, 12.0], [-4.45, 1.34, 12.0], [-4.45, 0.0, 14.23], [-4.45, 2.81, 14.23], [-2.23, 1.34, 14.23], [-2.23, 0.0, 16.45], [-2.23, 2.81, 16.45], [-4.45, 1.34, 16.45], [-4.45, 0.0, 18.68], [-4.45, 2.81, 18.68], [-2.23, 1.34, 18.68], [-2.23, 0.0, 20.91], [-2.23, 2.81, 20.91], [-4.45, 1.34, 20.91], [-4.45, 8.28, 23.14], [-4.45, 2.83, 23.15], [-2.24, 1.32, 23.16], [-2.24, 0.01, 25.37], [-2.23, 2.83, 25.39], [-4.46, 1.34, 25.39], [-4.45, 0.06, 27.67], [-4.47, 2.79, 27.67], [-2.09, 1.34, 27.61], [-4.45, 4.14, 7.61], [-4.45, 6.95, 7.42], [-6.68, 5.48, 7.43], [-6.68, 4.14, 9.81], [-6.68, 6.96, 9.73], [-4.46, 5.47, 9.73], [-4.45, 4.14, 12.0], [-4.45, 6.95, 12.0], [-6.68, 5.48, 12.0], [-6.68, 4.14, 14.23], [-6.68, 6.95, 14.23], [-4.45, 5.48, 14.23], [-4.45, 4.14, 16.45], [-4.45, 6.95, 16.45], [-6.68, 5.48, 16.45], [-6.68, 4.14, 18.68], [-6.68, 6.95, 18.68], [-4.45, 5.48, 18.68], [-4.45, 4.14, 20.91], [-4.45, 6.95, 20.91], [-6.68, 5.48, 20.91], [-6.67, 4.14, 23.12], [-6.68, 6.97, 23.15], [-4.45, 5.47, 23.16], [-4.44, 4.14, 25.36], [-4.44, 6.96, 25.43], [-6.69, 5.48, 25.38], [-6.66, 4.16, 27.51], [-6.57, 6.91, 27.68], [-4.43, 5.38, 27.74], [-6.68, 8.28, 7.61], [-6.68, 2.81, 7.42], [-0.0, 1.34, 7.43], [-8.91, 0.0, 9.81], [-0.0, 2.82, 9.73], [-6.68, 1.33, 9.73], [-6.68, 0.0, 12.0], [-6.68, 2.81, 12.0], [-0.0, 1.34, 12.0], [0.0, 0.0, 14.23], [-0.0, 2.81, 14.23], [-6.68, 1.34, 14.23], [-6.68, 0.0, 16.45], [-6.68, 2.81, 16.45], [-0.0, 1.34, 16.45], [0.0, 0.0, 18.68], [-0.0, 2.81, 18.68], [-6.68, 1.34, 18.68], [-6.68, 0.0, 20.91], [-6.68, 2.81, 20.91], [-8.91, 1.34, 20.91], [-8.9, 0.02, 23.13], [-0.0, 2.79, 23.14], [-6.67, 1.32, 23.15], [-6.65, 0.0, 25.38], [-6.68, 2.86, 25.36], [-8.9, 1.4, 25.54], [-0.03, 8.08, 27.5], [-0.12, 3.1, 28.9], [-6.83, 1.44, 27.53], [-0.0, 4.14, 7.61], [-0.0, 6.95, 7.42], [-2.23, 5.48, 7.43], [-2.23, 4.14, 9.81], [-2.23, 6.96, 9.73], [-0.0, 5.47, 9.73], [-0.0, 4.14, 12.0], [-0.0, 6.95, 12.0], [-2.23, 5.48, 12.0], [-2.23, 4.14, 14.23], [-2.23, 6.95, 14.23], [-0.0, 5.48, 14.23], [-0.0, 4.14, 16.45], [-0.0, 6.95, 16.45], [-2.23, 5.48, 16.45], [-2.23, 4.14, 18.68], [-2.23, 6.95, 18.68], [-0.0, 5.48, 18.68], [-0.0, 4.14, 20.91], [-0.0, 6.95, 20.91], [-2.23, 5.48, 20.91], [-2.24, 4.14, 23.12], [-2.22, 6.97, 23.16], [-0.0, 5.45, 23.14], [-0.01, 4.13, 25.27], [-0.01, 7.02, 25.3], [-2.23, 5.46, 25.42], [-2.22, 4.08, 27.61], [-2.26, 6.95, 27.76], [-0.07, 5.44, 27.33], [-3.06, 4.88, 48.58], [-4.13, 7.44, 47.75], [-4.09, 1.9, 47.77], [-0.25, 2.97, 47.36], [-3.65, 5.72, 47.35], [-5.53, 7.73, 47.5], [-5.2, 5.37, 46.64], [-1.39, 1.71, 46.76], [-0.66, 4.34, 46.36], [-3.11, 1.96, 46.51], [-6.05, 6.83, 46.04], [-7.67, 2.45, 46.37], [-2.57, 6.01, 46.03], [-3.18, 3.53, 45.8], [-7.42, 8.07, 45.8], [-7.24, 5.63, 45.52], [-3.28, 0.77, 45.26], [-1.91, 4.59, 45.08], [-7.31, 1.36, 45.14], [-5.04, 7.22, 44.75], [-5.66, 1.64, 44.8], [-0.8, 5.87, 44.25], [-1.29, 3.21, 44.08], [-8.06, 5.59, 44.02], [-4.49, 0.49, 43.95], [-3.19, 4.91, 43.8], [-8.34, 1.44, 43.8], [-7.7, 3.98, 43.61], [-3.18, 7.75, 43.16], [-3.86, 1.97, 43.08], [-7.52, 6.81, 43.02], [-0.09, 2.95, 42.8], [-3.46, 6.13, 42.7], [-5.67, 0.23, 42.6], [-5.11, 5.82, 42.4], [-1.17, 1.73, 41.99], [-0.55, 4.36, 41.77], [-2.84, 1.97, 41.73], [-6.23, 7.09, 41.66], [-7.59, 2.59, 41.6], [-2.41, 6.09, 41.39], [-3.07, 3.58, 41.26], [-7.57, 8.12, 40.9], [-6.91, 5.63, 40.78], [-3.21, 0.78, 40.61], [-1.77, 4.6, 40.47], [-7.31, 1.44, 40.41], [-5.08, 7.34, 40.29], [-5.65, 1.73, 40.08], [-0.67, 5.83, 39.67], [-1.29, 3.21, 39.46], [-7.91, 5.59, 39.41], [-4.53, 0.46, 39.34], [-3.16, 4.96, 39.27], [-8.35, 1.48, 39.07], [-7.69, 3.98, 38.94], [-3.18, 7.72, 38.58], [-3.84, 1.93, 38.46], [-7.55, 6.78, 38.29], [-0.08, 2.96, 38.14], [-3.45, 6.12, 38.09], [-5.68, 0.22, 37.96], [-5.11, 5.82, 37.76], [-1.17, 1.73, 37.35], [-0.55, 4.36, 37.13], [-2.84, 1.97, 37.09], [-6.23, 7.09, 37.02], [-7.59, 2.59, 36.96], [-2.41, 6.09, 36.75], [-3.07, 3.58, 36.62], [-7.57, 8.12, 36.26], [-6.91, 5.63, 36.14], [-3.21, 0.78, 35.97], [-1.77, 4.6, 35.83], [-7.31, 1.44, 35.77], [-5.08, 7.34, 35.65], [-5.65, 1.73, 35.44], [-0.71, 5.84, 35.0], [-1.29, 3.19, 34.8], [-7.94, 5.6, 34.82], [-4.54, 0.48, 34.74], [-3.09, 4.91, 34.5], [-8.34, 1.47, 34.41], [-7.69, 3.99, 34.3], [-3.23, 7.73, 33.85], [-3.85, 1.91, 33.73], [-7.61, 6.82, 33.71], [-0.06, 2.93, 33.56], [-3.55, 6.12, 33.45], [-5.7, 0.26, 33.34], [-5.21, 5.85, 33.23], [-1.18, 1.75, 32.59], [-0.57, 4.37, 32.5], [-2.87, 1.96, 32.37], [-6.3, 7.13, 32.5], [-7.61, 2.69, 32.29], [-2.76, 6.04, 31.9], [-3.13, 3.58, 31.88], [-7.65, 8.17, 31.71], [-6.97, 5.68, 31.56], [-3.2, 0.94, 31.02], [-1.77, 4.68, 31.32], [-7.41, 1.47, 31.16], [-5.17, 7.32, 31.05], [-5.79, 1.66, 30.61], [-0.76, 6.12, 30.63], [-1.6, 3.78, 29.84], [-8.02, 5.9, 30.27], [-4.64, 0.33, 30.03], [-8.48, 1.69, 29.89], [-7.81, 4.37, 29.48], [-7.58, 7.19, 29.23]], "relaxed_positions_A": [[-2.23, 8.28, 7.61], [-2.23, 2.81, 7.42], [-4.46, 1.34, 7.43], [-4.45, 0.0, 9.81], [-4.45, 2.82, 9.73], [-2.23, 1.33, 9.73], [-2.23, 0.0, 12.0], [-2.23, 2.81, 12.0], [-4.45, 1.34, 12.0], [-4.45, 0.0, 14.23], [-4.45, 2.81, 14.23], [-2.23, 1.34, 14.23], [-2.23, 0.0, 16.45], [-2.23, 2.81, 16.45], [-4.45, 1.34, 16.45], [-4.45, 0.0, 18.68], [-4.45, 2.81, 18.68], [-2.23, 1.34, 18.68], [-2.23, 0.0, 20.91], [-2.23, 2.81, 20.91], [-4.45, 1.34, 20.91], [-4.45, 8.28, 23.15], [-4.46, 2.82, 23.14], [-2.24, 1.34, 23.14], [-2.23, 0.03, 25.41], [-2.24, 2.82, 25.36], [-4.45, 1.35, 25.37], [-4.41, 0.08, 27.73], [-4.48, 2.79, 27.65], [-2.07, 1.21, 27.77], [-4.45, 4.14, 7.61], [-4.45, 6.95, 7.42], [-6.68, 5.48, 7.43], [-6.68, 4.14, 9.81], [-6.68, 6.96, 9.73], [-4.46, 5.47, 9.73], [-4.45, 4.14, 12.0], [-4.45, 6.95, 12.0], [-6.68, 5.48, 12.0], [-6.68, 4.14, 14.23], [-6.68, 6.95, 14.23], [-4.45, 5.48, 14.23], [-4.45, 4.14, 16.45], [-4.45, 6.95, 16.45], [-6.68, 5.48, 16.45], [-6.68, 4.14, 18.68], [-6.68, 6.95, 18.68], [-4.45, 5.48, 18.68], [-4.45, 4.14, 20.91], [-4.45, 6.95, 20.91], [-6.68, 5.48, 20.91], [-6.68, 4.15, 23.12], [-6.69, 6.95, 23.13], [-4.45, 5.49, 23.14], [-4.47, 4.17, 25.35], [-4.44, 6.95, 25.41], [-6.69, 5.48, 25.37], [-6.66, 4.14, 27.51], [-6.52, 6.89, 27.62], [-4.45, 5.4, 27.71], [-6.68, 8.28, 7.61], [-6.68, 2.81, 7.42], [-0.0, 1.34, 7.43], [-8.91, 0.0, 9.81], [-0.0, 2.82, 9.73], [-6.68, 1.33, 9.73], [-6.68, 0.0, 12.0], [-6.68, 2.81, 12.0], [0.0, 1.34, 12.0], [0.0, 0.0, 14.23], [0.0, 2.81, 14.23], [-6.68, 1.34, 14.23], [-6.68, 0.0, 16.45], [-6.68, 2.81, 16.45], [0.0, 1.34, 16.45], [0.0, 0.0, 18.68], [0.0, 2.81, 18.68], [-6.68, 1.34, 18.68], [-6.68, 0.0, 20.91], [-6.68, 2.81, 20.91], [-8.91, 1.34, 20.91], [-8.9, 0.03, 23.15], [0.0, 2.78, 23.15], [-6.67, 1.33, 23.12], [-6.64, -0.0, 25.36], [-6.69, 2.84, 25.31], [-8.9, 1.39, 25.52], [0.01, 8.03, 27.5], [0.35, 2.72, 28.64], [-6.7, 1.37, 27.46], [-0.0, 4.14, 7.61], [-0.0, 6.95, 7.42], [-2.23, 5.48, 7.43], [-2.23, 4.14, 9.81], [-2.23, 6.96, 9.73], [-0.0, 5.47, 9.73], [0.0, 4.14, 12.0], [0.0, 6.95, 12.0], [-2.23, 5.48, 12.0], [-2.23, 4.14, 14.23], [-2.23, 6.95, 14.23], [0.0, 5.48, 14.23], [0.0, 4.14, 16.45], [0.0, 6.95, 16.45], [-2.23, 5.48, 16.45], [-2.23, 4.14, 18.68], [-2.23, 6.95, 18.68], [0.0, 5.48, 18.68], [0.0, 4.14, 20.91], [0.0, 6.95, 20.91], [-2.23, 5.48, 20.91], [-2.23, 4.14, 23.13], [-2.22, 6.96, 23.14], [-0.0, 5.46, 23.13], [-0.01, 4.12, 25.31], [0.01, 6.96, 25.28], [-2.23, 5.48, 25.35], [-2.32, 4.15, 27.49], [-2.27, 6.84, 27.67], [-0.07, 5.4, 27.42], [-3.14, 4.79, 48.63], [-4.22, 7.34, 47.8], [-4.17, 1.8, 47.82], [-0.33, 2.87, 47.41], [-3.73, 5.63, 47.4], [-5.61, 7.64, 47.55], [-5.28, 5.27, 46.69], [-1.47, 1.62, 46.81], [-0.75, 4.24, 46.4], [-3.19, 1.86, 46.55], [-6.14, 6.74, 46.09], [-7.75, 2.36, 46.41], [-2.66, 5.92, 46.07], [-3.26, 3.44, 45.84], [-7.51, 7.97, 45.85], [-7.32, 5.54, 45.57], [-3.36, 0.67, 45.3], [-1.99, 4.5, 45.13], [-7.39, 1.27, 45.18], [-5.12, 7.13, 44.8], [-5.74, 1.54, 44.84], [-0.89, 5.78, 44.3], [-1.38, 3.11, 44.12], [-8.15, 5.5, 44.06], [-4.57, 0.4, 44.0], [-3.27, 4.81, 43.85], [-8.42, 1.35, 43.84], [-7.78, 3.89, 43.66], [-3.27, 7.66, 43.21], [-3.95, 1.87, 43.12], [-7.6, 6.72, 43.06], [-0.17, 2.85, 42.84], [-3.54, 6.04, 42.75], [-5.76, 0.14, 42.64], [-5.19, 5.73, 42.45], [-1.26, 1.64, 42.03], [-0.63, 4.26, 41.82], [-2.93, 1.88, 41.77], [-6.31, 7.0, 41.71], [-7.67, 2.5, 41.65], [-2.5, 5.99, 41.44], [-3.15, 3.49, 41.3], [-7.65, 8.03, 40.94], [-7.0, 5.53, 40.82], [-3.3, 0.69, 40.65], [-1.85, 4.51, 40.51], [-7.39, 1.35, 40.46], [-5.17, 7.25, 40.33], [-5.73, 1.64, 40.13], [-0.76, 5.74, 39.72], [-1.37, 3.12, 39.5], [-8.0, 5.5, 39.45], [-4.61, 0.37, 39.38], [-3.25, 4.87, 39.32], [-8.43, 1.38, 39.12], [-7.78, 3.89, 38.99], [-3.26, 7.63, 38.63], [-3.92, 1.84, 38.5], [-7.64, 6.69, 38.33], [-0.16, 2.86, 38.19], [-3.53, 6.03, 38.14], [-5.76, 0.13, 38.01], [-5.19, 5.73, 37.81], [-1.26, 1.64, 37.39], [-0.63, 4.26, 37.18], [-2.93, 1.88, 37.13], [-6.31, 7.0, 37.07], [-7.67, 2.5, 37.01], [-2.5, 5.99, 36.8], [-3.15, 3.49, 36.66], [-7.65, 8.03, 36.3], [-7.0, 5.53, 36.18], [-3.3, 0.69, 36.01], [-1.85, 4.51, 35.87], [-7.39, 1.35, 35.82], [-5.17, 7.25, 35.69], [-5.73, 1.64, 35.49], [-0.78, 5.77, 35.08], [-1.39, 3.12, 34.86], [-8.02, 5.5, 34.84], [-4.62, 0.37, 34.75], [-3.22, 4.83, 34.64], [-8.48, 1.38, 34.53], [-7.79, 3.88, 34.44], [-3.32, 7.61, 33.95], [-3.92, 1.77, 33.79], [-7.68, 6.64, 33.66], [-0.15, 2.86, 33.58], [-3.6, 5.99, 33.51], [-5.8, 0.12, 33.41], [-5.26, 5.72, 33.24], [-1.23, 1.63, 32.7], [-0.62, 4.24, 32.53], [-2.92, 1.84, 32.42], [-6.31, 6.99, 32.47], [-7.54, 2.54, 32.53], [-2.72, 5.93, 32.08], [-3.22, 3.43, 31.97], [-7.59, 8.08, 31.71], [-6.95, 5.61, 31.41], [-3.17, 0.79, 31.1], [-1.85, 4.58, 31.25], [-7.29, 1.43, 31.31], [-5.1, 7.25, 31.12], [-5.67, 1.61, 30.8], [-0.72, 6.34, 30.79], [-1.4, 2.66, 28.6], [-8.11, 6.04, 30.25], [-4.61, 0.25, 30.04], [-8.4, 1.81, 30.14], [-8.21, 4.63, 29.15], [-7.52, 7.24, 29.17]], "largest_force_eV_per_A": 0.023}, "notes_on_the_results": {"warnings": ["The slab of OsAl₂ carries a field, by which its levels are put 0.19 eV lower at the interface than in its middle. The values are less sure for that.", "Alone, the slab of OsAl₂ has states deep in its gap, as a face that isn't fully reconstructed does. Its bare levels, the dipole and the work may therefore be far from a real surface's, and so may the line-up where the crystals hardly bond.", "The slab of As₂O₅ carries a field, by which its levels are put 0.23 eV lower at the interface than in its middle. The values are less sure for that.", "As₂O₅'s bare levels, and so the dipole, are those of its partly filled plane, and may be far from a real surface's. So may the line-up, where the crystals hardly bond.", "In r²SCAN's narrower gaps the two crystals' bands overlap, so charge that passes between them may make the offsets too small.", "The joined cell has rearranged, moving an atom of O in As₂O₅ by 1.7 Å, and another search could end elsewhere.", "The crystals have begun to react or mix, and the values include that. These atoms have lost at least half of their shortest bonds to their own crystal, and are bonded to the other: 1 O of As₂O₅ (from As to Al).", "In the joined cell, through much of the slab of As₂O₅, some distances between neighbours have changed by about 0.3 Å beyond any strain, so it may no longer have the structure that is named."]}, "run_times": ["structure search with the learned potential PET-MAD and D3 (232 atoms): 1,017 s on 16 vCPUs (AMD EPYC).", "r²SCAN+rVV10 potentials and edges of a bulk crystal in our DFT code, 2 runs (3 to 28 atoms): 3 to 23 s each on 16 vCPUs (AMD EPYC, Intel Xeon).", "HSE06 band edges of a bulk crystal in our DFT code (3 atoms): 5 s on 16 vCPUs (AMD EPYC).", "HSE06 band edges of a bulk crystal in our DFT code (28 atoms): 14 s on 60 vCPUs (AMD EPYC).", "r²SCAN+rVV10 relaxation of a slab in our DFT code, 7 runs (112 to 232 atoms): 121 to 1,914 s each on 16 vCPUs (Intel Xeon).", "r²SCAN+rVV10 single point of a slab in our DFT code, 3 runs (232 atoms): 335 to 378 s each on 60 vCPUs (Intel Xeon).", "r²SCAN+rVV10 single point of a slab in our DFT code, 4 runs (112 to 120 atoms): 90 to 344 s each on 16 vCPUs (Intel Xeon)."]}